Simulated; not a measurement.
{"formula": "FeAl2S4", "space_group": "Fd-3m", "property": "phonon spectrum", "method": {"name": "harmonic phonons by finite displacements in r²SCAN", "program": "The DFT code for the forces and phonopy 4.13 for the interpolation, with our own scripts for the force constants and sums", "known_error": "Our tests against measurement had no spectrum whose electrons changed their state."}, "notes": ["The remaining notes are on the crystal's structure and ground state.", "r²SCAN can choose the wrong magnetic order, or give one to a crystal that really has none."], "caution": "Some of these results are doubtful; see the notes after them.", "structure": {"origin_choice": 2, "cell": {"a": 10.025}, "sites": [["Fe", "8a", 0.125, 0.125, 0.125], ["Al", "16d", 0.5, 0.5, 0.5], ["S", "32e", 0.2591, 0.2591, 0.2591]], "relaxed_in": "r²SCAN", "starting_structure": "a guess, made by putting other elements into another crystal's structure, and relaxing or resizing it with learned potentials"}, "values": {"has_imaginary_modes": null, "highest_frequency_cm-1": null, "mean_frequency_cm-1": null, "zero_point_energy_meV_per_atom": null, "vibrational_entropy_J_per_K_mol_atoms": null, "isochoric_heat_capacity_J_per_K_mol_atoms": null}, "ground_state": {"method": "r²SCAN", "program": "dft", "energy_above_hull_meV_per_atom": 0, "magnetic_order": "antiferromagnetic"}, "notes_on_the_results": {"notes": ["The spectrum isn't settled, since shifts of the atoms by about 0.003 Å changed the energy or the moments by more than harmonic forces allow.", "So the following numbers, which the forces give all the same, don't count as values. They may be far off, and show neither that the crystal is stable nor that it would distort. They were found by frozen waves at 5 distinct wavevectors, interpolated by phonopy from a superlattice that is at least 14 Å across. Its magnetic state has less symmetry than its space group, as has any distortion that comes with it, which can split modes, and where it makes two kinds of one named point, the softer is listed. The lowest mode is 265i cm⁻¹ at X.", "At Γ the optical modes are at 155i, 123, 132, 136, 139, 140, 142, 143, 143, 144, 145, 198, 202, 204, 204, 217, 274, 278, 279, 281, 289, 301, 302, 311, 313, 315, 320, 321, 331, 338, 344, 349, 353, 372, 393, 401, 407, 410 and 429 cm⁻¹. That is without the field of a longitudinal wave, with which the highest is 462 cm⁻¹. No mode elsewhere is higher.", "On the zone's boundary, where a wave doubles the cell, the lowest mode at each point is 265i cm⁻¹ at X and 134i cm⁻¹ at L.", "With every imaginary mode, which is 2.9% of all, taken as a real one of the same size, the sums over the zone give a mean frequency of 254 cm⁻¹, a zero-point energy of 47.3 meV per atom, and at 298 K an entropy of 24.3 and a heat capacity of 21.7 J/(K·mol of atoms).", "The remaining notes are on the crystal's structure and ground state.", "In its magnetic order, a distortion strains the crystal by up to 1.0%, which is averaged out in the structure that is given.", "Without a U, the gap in r²SCAN of a compound with moments on an open d shell can be several times too narrow."]}, "run_times": {"this_property": ["r²SCAN single point, 66 runs (spin-polarised): from 30 s (28 atoms, 108 k-points) to 3.4 min (56 atoms, 54 k-points) on 16 vCPUs (AMD EPYC), summing to 1.8 h.", "PBEsol+U single point, 2 runs (28 atoms, 24 k-points, spin-polarised): 15 to 28 s each on 4 vCPUs (AMD EPYC).", "PBEsol+U search for the lowest filling of the orbitals (28 atoms, 4 k-points, spin-polarised, light settings): 1.9 min on 4 vCPUs (AMD EPYC).", "PBEsol+U relaxation, 3 runs (28 atoms, spin-polarised): from 17 s (24 k-points, 5 steps) to 25 s (72 k-points, 2 steps) on 16 vCPUs (AMD EPYC), summing to 62 s.", "PBEsol+U single point with band energies, 2 runs (28 atoms, 72 k-points, spin-polarised): 26 s (bands at 8 k-points) and 33 s (bands at 43 k-points) on 16 vCPUs (AMD EPYC).", "PBEsol+U DFPT permittivity and Born charges with their ground state (28 atoms, 36 k-points, further k-points of its own for the field's response, spin-polarised): 2.9 min on 16 vCPUs (AMD EPYC).", "phonopy, phonon spectrum and thermal properties from given force constants (14 atoms): 6 s on 4 vCPUs (AMD EPYC).", "Together these used 31 vCPU-hours."]}}